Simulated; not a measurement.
{"formula": "PbY2Si2S8", "space_group": "Cc", "property": "Bader charges", "method": {"name": "r²SCAN, with Bader's analysis of the density", "program": "our DFT code", "known_error": "In our tests on over 100 crystals, our DFT code's and VASP's mean charges of an element differed by 0.01 e in the median, and by about 0.3 e at most, in perchlorates, where our DFT code's match a calculation with all the electrons."}, "notes": ["Sites are numbered by element in the order of the structure's list, and are given only where an element's atoms differ by 0.05 e or more.", "A Bader charge is not an oxidation state: in a salt it's usually smaller, and in an alloy it also counts how the atoms share the space.", "Our own script averages the atoms' charges, and gives any maximum of the density on a bond between two like atoms of a non-metal or metalloid to those atoms.", "The values leave out spin–orbit coupling.", "The remaining notes are on the crystal's structure and ground state.", "The gap in r²SCAN is typically 20 to 30% too narrow, by our tests.", "With spin–orbit coupling a gap in r²SCAN is usually too narrow, so it needn't be nearer the real one than the gap without."], "values": {"mean_charges_e": {"Pb": 1.18, "Y": 2.07, "Si": 2.72, "S": -1.35}, "charges_of_unlike_sites_e": {"S1": -1.37, "S2": -1.36, "S3": -1.27, "S4": -1.31, "S5": -1.39, "S6": -1.36, "S7": -1.36, "S8": -1.35}, "mean_basin_volumes_Å3": {"Pb": 25.1, "Y": 15.1, "Si": 5.3, "S": 29.0}}, "structure": {"cell": {"a": 15.165, "b": 9.055, "c": 10.011, "beta": 119.82}, "sites": [["Pb", "4a", 0, 0.0755, 0], ["Y", "4a", 0.1677, 0.4344, 0.4811], ["Y", "4a", 0.3227, 0.0994, 0.9919], ["Si", "4a", 0.0814, 0.2712, 0.7176], ["Si", "4a", 0.2546, 0.2346, 0.2622], ["S", "4a", -0.0002, 0.4095, 0.7865], ["S", "4a", -0.0007, 0.2713, 0.4734], ["S", "4a", 0.1015, 0.0616, 0.8237], ["S", "4a", 0.1077, 0.3223, 0.1796], ["S", "4a", 0.2306, 0.3514, 0.79], ["S", "4a", 0.2604, 0.0137, 0.1988], ["S", "4a", 0.3262, 0.2408, 0.5062], ["S", "4a", 0.3237, 0.3629, 0.1598]], "relaxed_in": "r²SCAN", "starting_structure": "a guess, made by putting other elements into another crystal's structure, and relaxing or resizing it with learned potentials"}, "ground_state": {"method": "r²SCAN", "program": "our DFT code", "energy_above_hull_meV_per_atom": 0, "magnetic_order": "none"}, "run_times": {"this_property": ["Our DFT code, r²SCAN single point with Bader charges (26 atoms, 72 k-points): 49 s on 16 vCPUs (Intel Xeon)."]}}